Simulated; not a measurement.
{"property": "segregation of a dopant, solute or vacancy to a planar fault", "host": "HfN", "host_structure": "rock-salt", "fault": "coherent twin boundary through the cations on (1 1 1)", "guest": "Mo on a site of Hf", "series": ["Guests on sites of Hf at the coherent twin boundary through the cations on (1 1 1) in rock-salt HfN"], "definition": "A segregation energy is that of the cell with the guest at a site, less that with it at the reference, 7.9 Å from the fault's middle. A negative one means that the fault binds the guest. The crystal is mirrored across the boundary.", "method": "r²SCAN, with plane waves and PAW, in a fixed periodic cell of 252 sites, in which the faults lie 18 Å apart and the guest 9.6 Å from its images. The learned potential PET-MAD, which knows no charge, relaxed 12 starts, with the guest or its neighbours pushed off each site. r²SCAN relaxed every atom, from each ideal site, keeping each start's symmetry. The plane waves faded out smoothly about a cutoff of 510 eV, with Gaussian smearing of 0.2 eV, and energies are taken to zero width. It was relaxed on 3×3×1 k-points, and its energy is on 8×8×2. The DFT code's search for lower electronic states ran on each final structure, on the coarser mesh, and included magnetic ones. PBEsol and RPBE repeated the main sites as single points on r²SCAN's structures, at 480 and 480 eV. The structures were scaled by 0.995 for PBEsol and 1.011 for RPBE, which brings the pure host to that functional's own volume. There is no spin–orbit coupling, and no vibration or temperature. Neighbours are listed out to 2.76 Å, or to 1.22 times the nearest one's distance if that is more. As the guest left the centre of a far site, it was also pushed that way at each site where it had stayed at the centre, and relaxed again. The guest was also pushed 0.3 Å and relaxed again, at the twin's own site along the normal and both ways in the plane, and at the farthest site along the normal.", "known_errors": "These segregation energies haven't been checked against measurements. Wider or longer cells, or denser k-meshes, moved the energies of ten substitutional solutes in nonmagnetic elemental metals by 0.005 eV (5%) on average, and at most by 0.02. Larger cells weren't tried in compounds. A search with three times the starts and no symmetry changed one of 13 cases drawn at random, none of them an interstitial, by over 0.01 eV. That was Ni in TiN, by 0.06, which can leave its site in several directions. A metal's expansion is an estimate, corrected by the finer mesh's stress and a guessed stiffness, and can differ by 0.05 Å from its relaxed structure's.", "doubts": ["Some of these results are doubtful; see the notes after them."], "segregation_energy_on_the_site_nearest_the_fault's_middle_eV": {"r2SCAN": 0.659, "PBEsol": 0.34, "RPBE": 0.501}, "agreement": "The methods agree on the sign. They span 0.319, or 64% of their mean size.", "lowest_site_near_the_fault": {"height_ang": -2.65, "segregation_energy_eV": {"r2SCAN": 0.062, "PBEsol": 0.096, "RPBE": 0.078}}, "sites": [{"height_ang": 0.0, "segregation_energy_eV": {"r2SCAN": 0.659, "PBEsol": 0.34, "RPBE": 0.501}, "r2SCAN": {"without_the_guest": {"neighbours_ang": "6 N at 2.313", "bader_charge_e": 1.76}, "neighbours_ang": "6 N at 2.300", "move_off_the_site_ang": 0.0, "bader_charge_e": 0.95, "segregation_on_the_coarser_mesh_eV": 0.492}}, {"height_ang": -2.65, "segregation_energy_eV": {"r2SCAN": 0.062, "PBEsol": 0.096, "RPBE": 0.078}, "r2SCAN": {"without_the_guest": {"neighbours_ang": "3 N at 2.235, 3 N at 2.255", "bader_charge_e": 2.11}, "neighbours_ang": "3 N at 2.247, 3 N at 2.348", "move_off_the_site_ang": 0.24, "bader_charge_e": 1.0, "segregation_on_the_coarser_mesh_eV": -0.01}}, {"height_ang": -5.28, "segregation_energy_eV": {"r2SCAN": -0.071}, "r2SCAN": {"without_the_guest": {"neighbours_ang": "3 N at 2.259, 3 N at 2.279", "bader_charge_e": 2.0}, "neighbours_ang": "3 N at 2.295, 3 N at 2.341", "move_off_the_site_ang": 0.11, "bader_charge_e": 0.98, "segregation_on_the_coarser_mesh_eV": -0.137}}, {"height_ang": -7.87, "role": "the reference", "stands_at_eV": 0.0, "r2SCAN": {"without_the_guest": {"neighbours_ang": "3 N at 2.257, 3 N at 2.265", "bader_charge_e": 2.03}, "neighbours_ang": "3 N at 2.310, 3 N at 2.324", "move_off_the_site_ang": 0.03, "bader_charge_e": 1.0}}], "change_in_the_fault's_energy_for_each_percent_of_those_sites_mJ_per_m2": {"about": "It's an estimate for dilute guests spread at random, with no segregation. One part sums the energies on the 3 atomic planes of Hf nearest the fault, and is uncertain by about 3.8, from the reference alone. The other is from the fault's own stress, as each per cent changes the lattice by −0.032%, taken as alike along all axes.", "r2SCAN": 12.2, "its_parts": {"from_the_sites": 14.1, "from_the_lattice": -1.9}}, "relaxation_volume_at_the_reference_from_the_cell's_pressure_r2SCAN_ang3": -2.2, "clean_fault_r2SCAN": {"energy_mJ_per_m2": -98.4, "expansion_along_the_normal_ang": 0.09, "volume_for_each_site_ang3": 11.64}, "perfect_crystal_r2SCAN": {"space_group": "Fm-3m (225)", "unstrained_cell_to_which_the_indices_refer": {"a_ang": 4.526, "b_ang": 4.526, "c_ang": 4.526, "alpha": 90.0, "beta": 90.0, "gamma": 90.0}, "bulk_modulus_at_fixed_shape_and_sites_GPa": 282}, "structures_r2SCAN": {"about": "The atoms are those nearest the guest, in Å from it, with z along the fault's normal.", "cell_ang": [[9.6, 0.0, 0.0], [-4.8, 8.314, 0.0], [0.0, 0.0, 36.737]], "at_a_height_of_0.0_ang": ["Mo 0.000 0.000 0.000", "N -1.593 -0.920 -1.381", "N -1.593 -0.920 1.381", "N 0.000 1.840 -1.381", "N 0.000 1.840 1.381", "N 1.593 -0.920 -1.381", "N 1.593 -0.920 1.381", "Hf 1.580 2.758 0.000", "Hf -1.598 -2.747 0.000", "Hf 3.178 -0.011 0.000", "Hf 1.598 -2.747 0.000", "Hf -3.178 -0.011 0.000", "Hf -1.580 2.758 0.000", "Hf 0.000 -1.845 -2.654", "Hf 0.000 -1.845 2.654", "Hf -1.598 0.922 -2.654", "Hf -1.598 0.922 2.654", "Hf 1.597 0.922 -2.655", "Hf 1.597 0.922 2.655", "N 3.181 1.837 -1.378", "N 3.181 1.837 1.378", "N 0.000 -3.673 -1.378", "N 0.000 -3.673 1.378", "N -3.181 1.837 -1.378", "N -3.181 1.837 1.378", "N 0.000 0.000 -3.934", "N 0.000 0.000 3.934"], "at_the_reference": ["Mo 0.000 0.000 0.000", "N -1.645 -0.950 -1.315", "N 0.000 1.899 -1.315", "N 1.645 -0.950 -1.315", "N 1.632 0.942 1.359", "N 0.000 -1.885 1.359", "N -1.632 0.942 1.359", "Hf 1.582 0.913 -2.555", "Hf 0.000 -1.826 -2.555", "Hf -1.582 0.913 -2.555", "Hf 1.577 2.731 0.031", "Hf -1.577 -2.731 0.031", "Hf 3.153 0.000 0.031", "Hf 1.577 -2.731 0.031", "Hf -3.153 0.000 0.031", "Hf -1.577 2.731 0.031", "Hf -1.582 -0.913 2.590", "Hf 0.000 1.827 2.590", "Hf 1.582 -0.913 2.590", "N 0.000 0.000 -3.871", "N 3.201 1.848 -1.276", "N 0.000 -3.696 -1.276", "N -3.201 1.848 -1.276", "N 3.202 -1.849 1.320", "N 0.000 3.697 1.320", "N -3.202 -1.849 1.320", "N 0.000 0.000 3.951"]}, "notes_on_the_results": {"doubts": ["The two farthest sites differ by 0.071 eV, or 11% of the largest energy near the fault, so the reference is that uncertain."]}, "run_times": ["r²SCAN relaxation of the perfect crystal, in the DFT code (2 atoms): 21 s on 8 vCPUs (AMD EPYC).", "a search of a boundary's structures on the learned potential PET-MAD (28 atoms): 53 s on 16 vCPUs (AMD EPYC).", "r²SCAN relaxation of a fault, with single points of it and of the perfect crystal, in the DFT code (28 atoms): 845 s on 16 vCPUs (AMD EPYC).", "a search of a guest's sites and forms on the learned potential PET-MAD (252 atoms): 89 s on 16 vCPUs (AMD EPYC).", "r²SCAN runs of the wide cell without a guest, in the DFT code, 2 runs (252 atoms): 212 to 1,404 s each on 16 vCPUs (AMD EPYC).", "r²SCAN relaxation and single point of a guest at one site, in the DFT code, 5 runs (252 atoms): 92 to 142 s each on one H100.", "r²SCAN relaxation and single point of a guest at one site, in the DFT code, 4 runs (252 atoms): 2,641 to 3,247 s each on 32 vCPUs (AMD EPYC).", "PBEsol search for the perfect crystal's volume, in the DFT code (2 atoms): 9 s on 8 vCPUs (AMD EPYC).", "PBEsol single points on r²SCAN's structures, in the DFT code, 3 runs (252 atoms): 59 to 75 s each on one H100.", "RPBE search for the perfect crystal's volume, in the DFT code (2 atoms): 13 s on 8 vCPUs (AMD EPYC).", "RPBE single points on r²SCAN's structures, in the DFT code, 3 runs (252 atoms): 61 to 75 s each on one H100."]}